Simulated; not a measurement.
{"material": "P3₁21 Te(10-10) on P6₃/mmc AgAlO₂(10-10)", "family": "junctions of semiconductors and insulators", "design": {"substrate": "AgAlO2", "film": "Te", "fit": 1}, "method": "One abrupt interface between two stoichiometric slabs in vacuum, at 0 K, with the film strained to the substrate. Indices are on the axes of each space group's standard setting. Each crystal was relaxed beforehand in r²SCAN+rVV10 in VASP. The learned potential PET-MAD ranked its faces and endings, and with D3 chose the arrangement, and but for magnetic metals and some other magnets set the film's thinning and inner displacements and each slab's far face, which DFT holds as they are. r²SCAN+rVV10 in our DFT code (PAW, 480 eV, dipole correction) relaxed up to 6 Å on each side of the interface, and the same atoms of each slab alone, for up to three pairs of endings. The values are those of the pair with the highest work of separation less the cost of its two cuts, which is the potential's less what the bare slabs gain in DFT. Band edges are those of the unstrained bulk crystals in HSE06, plus any spin–orbit shift from r²SCAN in VASP, lined up by the atoms' potentials in each slab's middle, and followed to the interface along any field there.", "check_against_measurements": {"summary": "The valence offsets were compared with published measurements on 103 pairs, whatever face was measured, and the conduction offsets on 40, many of them derived from measured gaps. They were 0.91 and 0.93 eV off (root mean square). Half of the valence offsets were within 0.38 eV, but 19 missed by over 1 eV, and the worst by 3.9 eV. Sorted afterwards, those with a face that is said to be made neutral by a partly filled plane, or with a warning of a field, did no better than predicting no change, and those with a gap of over 6 eV were about 1.2 eV off. The work and the dipole are unchecked. About a fifth of the library was added after this comparison: most of its magnets, ordered alloys and semimetals, every crystal of over 24 atoms, and those with Pr, Nd or a noble gas.", "properties": {"valence offset": {"bar": "missed, with a mean error in a change of 0.92 eV, against a bar of 0.35 and 1.76 for predicting no change", "least_change_taken_as_resolved": "0.95 eV"}, "conduction offset": {"bar": "missed, with a mean error in a change of 0.70 eV, against a bar of 0.35 and 1.42 for predicting no change", "least_change_taken_as_resolved": "0.95 eV"}}}, "warnings": ["Nothing tests how far the two crystals would react in time, or whether this interface could be grown. Other faces, endings or oxygen contents can give very different values."], "substrate": {"formula": "AgAlO2", "space_group": "P6_3/mmc", "lattice_lengths_A": [2.869, 2.869, 12.224], "face": "(10-10)", "cells_in_the_ending": 1, "outer_planes_before_relaxing": "AgO₂, Al₂ at 0.8 Å, AgO₂ at 1.7 Å, AgO₂ at 2.5 Å", "on_the_relaxed_bare_face": "each element's outermost atom lies at a depth of 0.0 Å for Ag, 0.2 Å for O and 1.0 Å for Al", "hse06_gap_eV": 2.88, "r2scan_rvv10_gap_without_spin_orbit_coupling_eV": 1.92, "spin_orbit_coupling_included": true, "bare_ionisation_energy_eV": 6.54, "bare_electron_affinity_eV": 3.66}, "film": {"formula": "Te", "space_group": "P3_121", "lattice_lengths_A": [4.467, 4.467, 5.95], "face": "(10-10)", "cells_in_the_ending": 1, "outer_planes_before_relaxing": "Te, Te at 1.0 Å, Te at 2.1 Å", "note": "The lattice lengths are the unstrained crystal's, and the bare levels the strained film's.", "hse06_gap_eV": 0.41, "r2scan_rvv10_gap_without_spin_orbit_coupling_eV": 0.34, "spin_orbit_coupling_included": true, "bare_ionisation_energy_eV": 4.71, "bare_electron_affinity_eV": 4.3}, "fit": "4 cells of Te(10-10) on 3 of AgAlO₂(10-10), with [1-210] along [1-210], in 105.2 Å² and 264 atoms; the film is strained by +2.7% and −3.6% in the plane and −0.5% along its normal", "values": {"valence_offset_eV": 1.6, "conduction_offset_eV": -0.87, "work_of_separation_J_per_m2": 0.36, "shortest_distance_across_A": 2.82, "interface_dipole_eV": -0.23, "alignment": "straddling (type I), with the lower conduction edge in Te and the higher valence edge in Te"}, "standard_errors": {}, "definitions": {"valence_offset_eV": "The film's valence edge less the substrate's.", "conduction_offset_eV": "The film's conduction edge less the substrate's.", "work_of_separation_J_per_m2": "The energy to part the interface into two relaxed slabs, with the film still strained.", "shortest_distance_across_A": "The shortest distance between an atom of the substrate and one of the film.", "interface_dipole_eV": "How far joining raises the film's levels against the substrate's, from where a common vacuum level puts them."}, "search": ["the learned potential PET-MAD, with D3's dispersion, relaxed 32 placings, and has a work of separation of 0.37 J/m² for this one", "AgAlO₂ ends, before relaxing and in one cell of its face, in AgO₂, Al₂ at 0.8 Å, AgO₂ at 1.7 Å, AgO₂ at 2.5 Å", "Te ends, before relaxing and in one cell of its face, in Te, Te at 1.0 Å, Te at 2.1 Å", "Te is chiral, and the search may have laid it in either hand"], "other_endings": [], "bonding": "shortest distance across 2.82 Å (Te–Ag, the film's atom first); contacts within 1.17 times their covalent radii and 0.7 Å of both atoms' shortest: Te–Ag 2.9 per nm² at 2.82–3.07 Å", "structure": {"cell_A": [[8.608, 0.0, 0.0], [0.0, 12.224, 0.0], [0.0, 0.0, 57.6]], "symbols": "Ag O O Al Al Ag O O Ag O O Al Al Ag O O Ag O O Al Al Ag O O Ag O O Al Al Ag O O Ag O O Al Al Ag O O Ag O O Al Al Ag O O Ag O O Al Al Ag O O Ag O O Al Al Ag O O Ag O O Al Al Ag O O Ag O O Al Al Ag O O Ag O O Al Al Ag O O Ag O O Al Al Ag O O Ag O O Al Al Ag O O Ag O O Al Al Ag O O Ag O O Al Al Ag O O Ag O O Al Al Ag O O Ag O O Al Al Ag O O Ag O O Al Al Ag O O Ag O O Al Al Ag O O Ag O O Al Al Ag O O Ag O O Al Al Ag O O Ag O O Al Al Ag O O Ag O O Al Al Ag O O Ag O O Al Al Ag O O Te Te Te Te Te Te Te Te Te Te Te Te Te Te Te Te Te Te Te Te Te Te Te Te Te Te Te Te Te Te Te Te Te Te Te Te Te Te Te Te Te Te Te Te Te Te Te Te Te Te Te Te Te Te Te Te Te Te Te Te Te Te Te Te Te Te Te Te Te Te Te Te", "substrate_atoms": 192, "positions_from_the_learned_potential_A": [[0.0, 3.05, 7.28], [8.61, 0.95, 7.46], [8.61, 5.16, 7.46], [1.43, 0.21, 8.29], [1.43, 5.9, 8.29], [2.87, 9.17, 9.0], [2.87, 11.29, 9.0], [2.87, 7.04, 9.0], [1.43, 3.05, 9.87], [1.43, 0.96, 9.98], [1.43, 5.15, 9.98], [8.61, 12.2, 10.75], [8.61, 6.13, 10.75], [1.44, 9.17, 11.53], [1.43, 11.25, 11.56], [1.43, 7.08, 11.56], [0.0, 3.06, 12.38], [0.0, 0.94, 12.4], [8.61, 5.17, 12.4], [1.43, 0.0, 13.22], [1.43, 6.11, 13.22], [2.87, 9.17, 14.05], [2.87, 11.27, 14.05], [2.87, 7.07, 14.05], [1.43, 3.06, 14.88], [1.43, 0.95, 14.88], [1.43, 5.16, 14.88], [0.0, 0.0, 15.71], [0.0, 6.11, 15.71], [1.43, 9.17, 16.54], [1.43, 11.27, 16.54], [1.43, 7.07, 16.54], [0.0, 3.06, 17.37], [0.0, 0.95, 17.37], [0.0, 5.16, 17.37], [1.43, 0.0, 18.19], [1.43, 6.11, 18.19], [2.87, 9.17, 19.02], [2.87, 11.27, 19.02], [2.87, 7.07, 19.02], [1.43, 3.06, 19.85], [1.43, 0.95, 19.85], [1.43, 5.16, 19.85], [0.0, 0.0, 20.68], [0.0, 6.11, 20.68], [1.44, 9.17, 21.52], [1.44, 11.28, 21.5], [1.44, 7.05, 21.51], [0.0, 3.06, 22.38], [0.0, 0.97, 22.34], [0.0, 5.15, 22.35], [1.44, 0.02, 23.15], [1.44, 6.09, 23.16], [2.87, 9.16, 24.04], [2.87, 11.26, 23.92], [2.87, 7.07, 23.94], [1.44, 3.05, 24.94], [1.44, 0.93, 24.89], [1.44, 5.17, 24.9], [0.0, 12.02, 25.59], [0.01, 6.29, 25.61], [1.43, 9.15, 26.73], [1.43, 11.29, 26.44], [1.43, 7.03, 26.46], [2.87, 3.05, 7.28], [2.87, 0.95, 7.46], [2.87, 5.16, 7.46], [4.3, 0.21, 8.29], [4.3, 5.9, 8.29], [5.74, 9.17, 9.0], [5.74, 11.29, 9.0], [5.74, 7.04, 9.0], [4.3, 3.05, 9.87], [4.3, 0.96, 9.98], [4.3, 5.15, 9.98], [2.87, 12.2, 10.75], [2.87, 6.13, 10.75], [4.3, 9.17, 11.53], [4.3, 11.25, 11.56], [4.3, 7.08, 11.56], [2.87, 3.06, 12.38], [2.87, 0.94, 12.4], [2.87, 5.17, 12.4], [4.3, 0.0, 13.22], [4.3, 6.11, 13.22], [5.74, 9.17, 14.05], [5.74, 11.27, 14.05], [5.74, 7.07, 14.05], [4.3, 3.06, 14.88], [4.3, 0.95, 14.88], [4.3, 5.16, 14.88], [2.87, 0.0, 15.71], [2.87, 6.11, 15.71], [4.3, 9.17, 16.54], [4.3, 11.27, 16.54], [4.3, 7.07, 16.54], [2.87, 3.06, 17.37], [2.87, 0.95, 17.37], [2.87, 5.16, 17.37], [4.3, 0.0, 18.19], [4.3, 6.11, 18.19], [5.74, 9.17, 19.02], [5.74, 11.27, 19.02], [5.74, 7.07, 19.02], [4.3, 3.06, 19.85], [4.3, 0.95, 19.85], [4.3, 5.16, 19.85], [2.87, 0.0, 20.68], [2.87, 6.11, 20.68], [4.3, 9.17, 21.52], [4.3, 11.28, 21.5], [4.31, 7.05, 21.51], [2.87, 3.05, 22.38], [2.87, 0.96, 22.34], [2.87, 5.14, 22.35], [4.3, 0.02, 23.15], [4.3, 6.09, 23.16], [5.74, 9.16, 24.01], [5.74, 11.26, 23.92], [5.74, 7.07, 23.94], [4.3, 3.05, 24.93], [4.3, 0.93, 24.9], [4.3, 5.16, 24.91], [2.87, 12.02, 25.6], [2.87, 6.3, 25.61], [4.33, 9.14, 26.65], [4.31, 11.27, 26.44], [4.31, 7.02, 26.47], [5.74, 3.05, 7.28], [5.74, 0.95, 7.46], [5.74, 5.16, 7.46], [7.17, 0.21, 8.29], [7.17, 5.9, 8.29], [0.0, 9.17, 9.0], [8.61, 11.29, 9.0], [8.61, 7.04, 9.0], [7.17, 3.05, 9.87], [7.17, 0.96, 9.98], [7.17, 5.15, 9.98], [5.74, 12.2, 10.75], [5.74, 6.13, 10.75], [7.17, 9.17, 11.53], [7.17, 11.25, 11.56], [7.17, 7.08, 11.56], [5.74, 3.06, 12.38], [5.74, 0.94, 12.4], [5.74, 5.17, 12.4], [7.17, 0.0, 13.22], [7.17, 6.11, 13.22], [8.61, 9.17, 14.05], [8.61, 11.27, 14.05], [8.61, 7.07, 14.05], [7.17, 3.06, 14.88], [7.17, 0.95, 14.88], [7.17, 5.16, 14.88], [5.74, 0.0, 15.71], [5.74, 6.11, 15.71], [7.17, 9.17, 16.54], [7.17, 11.27, 16.54], [7.17, 7.07, 16.54], [5.74, 3.06, 17.37], [5.74, 0.95, 17.37], [5.74, 5.16, 17.37], [7.17, 0.0, 18.19], [7.17, 6.11, 18.19], [8.61, 9.17, 19.02], [8.61, 11.27, 19.02], [8.61, 7.07, 19.02], [7.17, 3.06, 19.85], [7.17, 0.95, 19.85], [7.17, 5.16, 19.85], [5.74, 0.0, 20.68], [5.74, 6.11, 20.68], [7.18, 9.17, 21.52], [7.17, 11.28, 21.5], [7.17, 7.05, 21.51], [5.74, 3.06, 22.38], [5.74, 0.96, 22.35], [5.74, 5.14, 22.35], [7.18, 0.02, 23.15], [7.17, 6.08, 23.16], [0.01, 9.16, 24.03], [0.0, 11.26, 23.92], [0.0, 7.07, 23.94], [7.18, 3.05, 24.95], [7.17, 0.93, 24.89], [7.18, 5.16, 24.89], [5.74, 12.03, 25.6], [5.74, 6.28, 25.61], [7.17, 9.11, 26.58], [7.17, 11.28, 26.43], [7.18, 6.99, 26.48], [5.2, 2.19, 50.32], [3.51, 0.14, 49.42], [5.24, 10.32, 48.33], [3.1, 2.05, 46.42], [5.69, 12.21, 45.43], [3.12, 10.17, 44.41], [5.28, 2.02, 42.58], [3.54, 12.21, 41.58], [5.27, 10.17, 40.56], [3.13, 2.02, 38.73], [5.69, 12.21, 37.73], [3.12, 10.17, 36.71], [5.28, 2.02, 34.88], [3.54, 12.21, 33.88], [5.24, 10.15, 32.88], [3.09, 1.97, 30.82], [5.63, 12.11, 29.89], [3.05, 10.0, 29.13], [5.2, 8.3, 50.32], [3.51, 6.25, 49.42], [5.24, 4.21, 48.33], [3.1, 8.16, 46.42], [5.69, 6.1, 45.43], [3.12, 4.06, 44.41], [5.28, 8.13, 42.58], [3.54, 6.1, 41.58], [5.27, 4.06, 40.56], [3.13, 8.13, 38.73], [5.69, 6.1, 37.73], [3.12, 4.06, 36.71], [5.28, 8.13, 34.88], [3.54, 6.1, 33.88], [5.26, 4.05, 32.87], [3.05, 7.95, 31.04], [5.6, 6.01, 29.87], [2.98, 4.0, 28.84], [0.9, 2.19, 50.32], [7.82, 0.14, 49.42], [0.93, 10.32, 48.33], [7.41, 2.05, 46.42], [1.39, 12.21, 45.43], [7.42, 10.17, 44.41], [0.97, 2.02, 42.58], [7.84, 12.21, 41.58], [0.97, 10.17, 40.56], [7.43, 2.02, 38.73], [1.39, 12.21, 37.73], [7.42, 10.17, 36.71], [0.97, 2.02, 34.88], [7.84, 12.21, 33.88], [0.95, 10.15, 32.88], [7.37, 1.96, 30.85], [1.32, 12.15, 29.93], [7.44, 10.03, 29.21], [0.9, 8.3, 50.32], [7.82, 6.25, 49.42], [0.93, 4.21, 48.33], [7.41, 8.16, 46.42], [1.39, 6.1, 45.43], [7.42, 4.06, 44.41], [0.97, 8.13, 42.58], [7.84, 6.1, 41.58], [0.97, 4.06, 40.56], [7.43, 8.13, 38.73], [1.39, 6.1, 37.73], [7.42, 4.06, 36.71], [0.97, 8.13, 34.88], [7.84, 6.1, 33.88], [0.95, 4.04, 32.87], [7.35, 7.95, 31.08], [1.29, 5.99, 29.9], [7.29, 3.99, 28.87]], "relaxed_positions_A": [[0.0, 3.05, 7.28], [8.61, 0.95, 7.46], [8.61, 5.16, 7.46], [1.43, 0.21, 8.29], [1.43, 5.9, 8.29], [2.87, 9.17, 9.0], [2.87, 11.29, 9.0], [2.87, 7.04, 9.0], [1.43, 3.05, 9.87], [1.43, 0.96, 9.98], [1.43, 5.15, 9.98], [8.61, 12.2, 10.75], [8.61, 6.13, 10.75], [1.44, 9.17, 11.53], [1.43, 11.25, 11.56], [1.43, 7.08, 11.56], [0.0, 3.06, 12.38], [0.0, 0.94, 12.4], [8.61, 5.17, 12.4], [1.43, 0.0, 13.22], [1.43, 6.11, 13.22], [2.87, 9.17, 14.05], [2.87, 11.27, 14.05], [2.87, 7.07, 14.05], [1.43, 3.06, 14.88], [1.43, 0.95, 14.88], [1.43, 5.16, 14.88], [0.0, 0.0, 15.71], [0.0, 6.11, 15.71], [1.43, 9.17, 16.54], [1.43, 11.27, 16.54], [1.43, 7.07, 16.54], [0.0, 3.06, 17.37], [0.0, 0.95, 17.37], [0.0, 5.16, 17.37], [1.43, 0.0, 18.19], [1.43, 6.11, 18.19], [2.87, 9.17, 19.02], [2.87, 11.27, 19.02], [2.87, 7.07, 19.02], [1.43, 3.06, 19.85], [1.43, 0.95, 19.85], [1.43, 5.16, 19.85], [0.0, 0.0, 20.68], [0.0, 6.11, 20.68], [1.44, 9.17, 21.53], [1.44, 11.28, 21.5], [1.44, 7.05, 21.51], [0.0, 3.05, 22.38], [0.0, 0.96, 22.34], [0.0, 5.14, 22.34], [1.44, 0.02, 23.15], [1.44, 6.08, 23.16], [2.87, 9.16, 24.05], [2.87, 11.25, 23.92], [2.87, 7.07, 23.94], [1.44, 3.05, 24.94], [1.44, 0.93, 24.89], [1.44, 5.16, 24.9], [0.0, 12.02, 25.59], [0.01, 6.28, 25.61], [1.43, 9.14, 26.7], [1.43, 11.28, 26.43], [1.43, 7.02, 26.45], [2.87, 3.05, 7.28], [2.87, 0.95, 7.46], [2.87, 5.16, 7.46], [4.3, 0.21, 8.29], [4.3, 5.9, 8.29], [5.74, 9.17, 9.0], [5.74, 11.29, 9.0], [5.74, 7.04, 9.0], [4.3, 3.05, 9.87], [4.3, 0.96, 9.98], [4.3, 5.15, 9.98], [2.87, 12.2, 10.75], [2.87, 6.13, 10.75], [4.3, 9.17, 11.53], [4.3, 11.25, 11.56], [4.3, 7.08, 11.56], [2.87, 3.06, 12.38], [2.87, 0.94, 12.4], [2.87, 5.17, 12.4], [4.3, 0.0, 13.22], [4.3, 6.11, 13.22], [5.74, 9.17, 14.05], [5.74, 11.27, 14.05], [5.74, 7.07, 14.05], [4.3, 3.06, 14.88], [4.3, 0.95, 14.88], [4.3, 5.16, 14.88], [2.87, 0.0, 15.71], [2.87, 6.11, 15.71], [4.3, 9.17, 16.54], [4.3, 11.27, 16.54], [4.3, 7.07, 16.54], [2.87, 3.06, 17.37], [2.87, 0.95, 17.37], [2.87, 5.16, 17.37], [4.3, 0.0, 18.19], [4.3, 6.11, 18.19], [5.74, 9.17, 19.02], [5.74, 11.27, 19.02], [5.74, 7.07, 19.02], [4.3, 3.06, 19.85], [4.3, 0.95, 19.85], [4.3, 5.16, 19.85], [2.87, 0.0, 20.68], [2.87, 6.11, 20.68], [4.3, 9.17, 21.53], [4.3, 11.28, 21.5], [4.3, 7.05, 21.51], [2.87, 3.05, 22.38], [2.87, 0.96, 22.35], [2.87, 5.14, 22.35], [4.3, 0.02, 23.15], [4.3, 6.08, 23.16], [5.74, 9.16, 24.03], [5.74, 11.25, 23.92], [5.74, 7.06, 23.94], [4.3, 3.04, 24.95], [4.3, 0.93, 24.9], [4.3, 5.16, 24.9], [2.87, 12.01, 25.59], [2.87, 6.3, 25.61], [4.32, 9.13, 26.64], [4.31, 11.27, 26.43], [4.31, 7.02, 26.46], [5.74, 3.05, 7.28], [5.74, 0.95, 7.46], [5.74, 5.16, 7.46], [7.17, 0.21, 8.29], [7.17, 5.9, 8.29], [0.0, 9.17, 9.0], [8.61, 11.29, 9.0], [8.61, 7.04, 9.0], [7.17, 3.05, 9.87], [7.17, 0.96, 9.98], [7.17, 5.15, 9.98], [5.74, 12.2, 10.75], [5.74, 6.13, 10.75], [7.17, 9.17, 11.53], [7.17, 11.25, 11.56], [7.17, 7.08, 11.56], [5.74, 3.06, 12.38], [5.74, 0.94, 12.4], [5.74, 5.17, 12.4], [7.17, 0.0, 13.22], [7.17, 6.11, 13.22], [8.61, 9.17, 14.05], [8.61, 11.27, 14.05], [8.61, 7.07, 14.05], [7.17, 3.06, 14.88], [7.17, 0.95, 14.88], [7.17, 5.16, 14.88], [5.74, 0.0, 15.71], [5.74, 6.11, 15.71], [7.17, 9.17, 16.54], [7.17, 11.27, 16.54], [7.17, 7.07, 16.54], [5.74, 3.06, 17.37], [5.74, 0.95, 17.37], [5.74, 5.16, 17.37], [7.17, 0.0, 18.19], [7.17, 6.11, 18.19], [8.61, 9.17, 19.02], [8.61, 11.27, 19.02], [8.61, 7.07, 19.02], [7.17, 3.06, 19.85], [7.17, 0.95, 19.85], [7.17, 5.16, 19.85], [5.74, 0.0, 20.68], [5.74, 6.11, 20.68], [7.18, 9.17, 21.53], [7.17, 11.28, 21.5], [7.17, 7.05, 21.51], [5.74, 3.05, 22.38], [5.74, 0.96, 22.35], [5.74, 5.14, 22.35], [7.17, 0.02, 23.15], [7.17, 6.08, 23.16], [0.01, 9.16, 24.05], [0.0, 11.26, 23.92], [0.0, 7.06, 23.94], [7.17, 3.04, 24.94], [7.17, 0.94, 24.89], [7.17, 5.15, 24.88], [5.74, 12.02, 25.59], [5.74, 6.28, 25.61], [7.17, 9.1, 26.58], [7.18, 11.28, 26.42], [7.18, 6.98, 26.47], [5.19, 2.17, 50.29], [3.51, 0.12, 49.39], [5.23, 10.3, 48.3], [3.09, 2.03, 46.39], [5.68, 12.19, 45.39], [3.11, 10.16, 44.38], [5.27, 2.0, 42.55], [3.53, 12.19, 41.55], [5.26, 10.16, 40.53], [3.12, 2.0, 38.7], [5.68, 12.19, 37.7], [3.11, 10.16, 36.68], [5.27, 2.0, 34.85], [3.53, 12.19, 33.85], [5.25, 10.14, 32.85], [3.09, 1.98, 30.84], [5.6, 12.15, 29.94], [3.05, 10.03, 29.16], [5.19, 8.28, 50.29], [3.51, 6.23, 49.39], [5.23, 4.19, 48.3], [3.09, 8.15, 46.39], [5.68, 6.08, 45.39], [3.11, 4.04, 44.38], [5.27, 8.11, 42.55], [3.53, 6.08, 41.55], [5.26, 4.04, 40.53], [3.12, 8.11, 38.7], [5.68, 6.08, 37.7], [3.11, 4.04, 36.68], [5.27, 8.11, 34.85], [3.53, 6.08, 33.85], [5.26, 4.03, 32.83], [3.07, 7.96, 31.06], [5.61, 6.04, 29.91], [2.99, 4.0, 28.86], [0.89, 2.17, 50.29], [7.81, 0.12, 49.39], [0.93, 10.3, 48.3], [7.4, 2.03, 46.39], [1.38, 12.19, 45.39], [7.42, 10.16, 44.38], [0.97, 2.0, 42.55], [7.84, 12.19, 41.55], [0.96, 10.16, 40.53], [7.42, 2.0, 38.7], [1.38, 12.19, 37.7], [7.42, 10.16, 36.68], [0.97, 2.0, 34.85], [7.84, 12.19, 33.85], [0.95, 10.14, 32.85], [7.38, 1.98, 30.84], [1.29, 12.16, 29.96], [7.41, 10.06, 29.22], [0.89, 8.28, 50.29], [7.81, 6.23, 49.39], [0.93, 4.19, 48.3], [7.4, 8.15, 46.39], [1.38, 6.08, 45.39], [7.42, 4.04, 44.38], [0.97, 8.11, 42.55], [7.84, 6.08, 41.55], [0.96, 4.04, 40.53], [7.42, 8.11, 38.7], [1.38, 6.08, 37.7], [7.42, 4.04, 36.68], [0.97, 8.11, 34.85], [7.84, 6.08, 33.85], [0.96, 4.03, 32.83], [7.38, 7.97, 31.1], [1.3, 6.02, 29.93], [7.29, 4.0, 28.85]], "largest_force_eV_per_A": 0.03}, "run_times": ["structure search with the learned potential PET-MAD and D3 (264 atoms): 649 s on 16 vCPUs (AMD EPYC).", "r²SCAN+rVV10 potentials and edges of a bulk crystal in our DFT code, 2 runs (3 to 8 atoms): 3 to 4 s each on 16 vCPUs (AMD EPYC).", "HSE06 band edges of a bulk crystal in our DFT code, 2 runs (3 to 8 atoms): 7 to 8 s each on 16 vCPUs (AMD EPYC).", "r²SCAN+rVV10 relaxation of a slab in our DFT code, 3 runs (72 to 264 atoms): 64 to 737 s each on 16 vCPUs (AMD EPYC, Intel Xeon).", "r²SCAN+rVV10 single point of a slab in our DFT code, 3 runs (72 to 264 atoms): 86 to 789 s each on 16 vCPUs (Intel Xeon)."]}